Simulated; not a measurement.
{"material": "amorphous Si₅₁Sr₂₃Sc₂₀Ti₆ oxynitride with 14% N", "family": "silicate, aluminate and oxynitride glasses", "design": {"Al": 0, "Mg": 0, "Sr": 23, "La": 0, "Y": 0, "Sc": 20, "Ta": 0, "Ti": 6, "nitrogen": 14}, "nominal_atomic_percent": {"Si": 19.92, "Sr": 8.98, "Sc": 7.81, "Ti": 2.34, "O": 52.42, "N": 8.53}, "method": "One small cell of this glass, which a learned potential quenched from the melt. r²SCAN in the DFT code relaxed the atoms without spin, in a cell whose volume the potential had set, and HSE06 was run on the result. A gap lies between a cell's highest filled and lowest empty levels at Γ, so tail and defect states count. The formation energy is from the elements' crystals and O₂ and N₂ molecules, with no correction. The quench is many orders of magnitude faster than any real melt's, and the glass has no hydrogen or pores, so a deposited film may be denser or lighter. This composition may crystallise, unmix or lose nitrogen when it is really melted.", "check_against_measurements": "None of these values has been checked against measurements.", "atoms_in_the_cell": {"N": 7, "O": 41, "Sc": 5, "Si": 16, "Sr": 8, "Ti": 2}, "shows_crystalline_order": false, "formation_energy_ev_per_atom": -2.898, "r2scan_gap_ev": 3.43, "hse06_gap_ev": 4.597, "relaxation": {"converged": true, "steps": 7, "energy_change_ev": -0.172, "largest_force_left_ev_per_angstrom": 0.04}, "structure_from_the_learned_potential": {"cubic_cell_side_angstrom": 10.358, "positions_angstrom": {"N": [[9.675, 9.097, 2.462], [0.573, 3.656, 3.015], [7.844, 2.091, 4.744], [3.115, 2.878, 4.83], [7.049, 9.846, 3.27], [9.634, 7.442, 9.922], [6.729, 7.0, 2.728]], "O": [[1.328, 5.91, 5.064], [5.339, 8.888, 1.357], [3.973, 6.677, 6.228], [6.387, 2.011, 9.051], [6.765, 7.17, 6.105], [5.742, 4.987, 7.299], [10.002, 1.164, 9.359], [9.074, 3.401, 8.41], [4.474, 2.817, 2.488], [0.612, 3.117, 5.62], [9.36, 6.277, 2.464], [2.689, 8.955, 5.737], [1.686, 8.256, 3.089], [1.563, 5.278, 0.893], [8.836, 1.331, 2.268], [7.523, 5.387, 0.683], [10.115, 3.42, 0.428], [1.066, 0.582, 3.576], [1.189, 6.183, 8.5], [7.612, 9.998, 0.628], [3.176, 4.337, 7.382], [0.776, 8.666, 7.762], [4.147, 4.093, 0.154], [5.677, 3.865, 4.576], [0.201, 9.112, 5.173], [4.636, 8.413, 3.83], [3.514, 5.158, 3.54], [7.651, 9.971, 5.915], [5.413, 0.666, 5.126], [3.84, 1.333, 8.057], [1.376, 3.119, 8.675], [8.12, 5.934, 7.922], [6.651, 7.765, 9.754], [7.859, 4.748, 5.633], [7.661, 4.299, 2.999], [1.69, 8.259, 10.263], [5.464, 9.955, 9.24], [4.282, 1.413, 0.287], [1.397, 0.627, 6.856], [3.997, 6.225, 8.878], [2.15, 2.656, 1.078]], "Sc": [[2.95, 7.133, 4.563], [9.969, 2.055, 3.892], [2.48, 4.864, 9.319], [0.363, 7.436, 1.481], [2.456, 2.437, 6.807]], "Si": [[1.303, 9.451, 6.396], [4.214, 5.598, 7.382], [5.015, 1.221, 9.145], [7.028, 5.733, 6.709], [8.37, 10.146, 2.137], [4.231, 3.719, 3.908], [6.97, 0.545, 4.743], [6.307, 9.194, 0.066], [7.268, 3.667, 4.49], [7.827, 5.82, 2.284], [10.251, 2.743, 9.269], [5.963, 8.481, 2.897], [0.997, 3.845, 1.427], [0.588, 9.398, 3.539], [0.758, 7.631, 9.071], [3.777, 2.8, 1.006]], "Sr": [[3.542, 0.441, 3.744], [10.186, 4.983, 6.933], [7.66, 2.822, 0.669], [5.142, 8.93, 6.554], [8.208, 1.313, 7.552], [8.47, 7.894, 4.64], [1.864, 0.282, 9.441], [4.81, 6.337, 0.845]], "Ti": [[8.085, 6.579, 9.65], [1.656, 4.184, 4.449]]}}, "structure_relaxed_by_dft": {"cubic_cell_side_angstrom": 10.358, "positions_angstrom": {"N": [[9.669, 9.071, 2.471], [0.53, 3.669, 3.029], [7.845, 2.094, 4.732], [3.108, 2.854, 4.84], [7.051, 9.845, 3.284], [9.617, 7.382, 9.92], [6.744, 7.002, 2.717]], "O": [[1.357, 5.893, 5.072], [5.336, 8.873, 1.36], [4.014, 6.598, 6.203], [6.359, 2.035, 9.112], [6.735, 7.158, 6.012], [5.797, 4.997, 7.34], [9.965, 1.219, 9.362], [9.043, 3.469, 8.446], [4.478, 2.812, 2.5], [0.637, 3.119, 5.612], [9.367, 6.246, 2.442], [2.696, 8.905, 5.759], [1.688, 8.226, 3.096], [1.544, 5.337, 0.928], [8.866, 1.308, 2.25], [7.508, 5.386, 0.663], [10.117, 3.471, 0.426], [1.075, 0.57, 3.554], [1.19, 6.176, 8.504], [7.627, 9.978, 0.638], [3.225, 4.3, 7.412], [0.761, 8.665, 7.763], [4.131, 4.109, 0.171], [5.668, 3.892, 4.584], [0.206, 9.126, 5.162], [4.646, 8.412, 3.842], [3.47, 5.121, 3.538], [7.641, 9.998, 5.919], [5.401, 0.684, 5.133], [3.831, 1.305, 8.092], [1.356, 3.142, 8.662], [8.167, 6.053, 7.83], [6.669, 7.761, 9.76], [7.87, 4.75, 5.613], [7.654, 4.3, 2.985], [1.625, 8.267, 10.262], [5.479, 9.968, 9.274], [4.229, 1.419, 0.318], [1.432, 0.61, 6.846], [3.99, 6.219, 8.871], [2.138, 2.715, 1.104]], "Sc": [[2.956, 7.08, 4.592], [9.995, 2.041, 3.854], [2.482, 4.863, 9.318], [0.383, 7.364, 1.513], [2.499, 2.419, 6.787]], "Si": [[1.308, 9.433, 6.385], [4.257, 5.563, 7.397], [5.0, 1.226, 9.192], [7.04, 5.758, 6.66], [8.374, 10.13, 2.142], [4.217, 3.706, 3.923], [6.956, 0.561, 4.753], [6.319, 9.189, 0.083], [7.262, 3.667, 4.477], [7.828, 5.82, 2.266], [10.236, 2.795, 9.269], [5.964, 8.474, 2.906], [0.976, 3.895, 1.449], [0.601, 9.383, 3.52], [0.743, 7.618, 9.059], [3.761, 2.825, 1.026]], "Sr": [[3.557, 0.433, 3.727], [10.202, 4.981, 6.92], [7.692, 2.824, 0.665], [5.159, 8.914, 6.514], [8.165, 1.376, 7.548], [8.473, 7.934, 4.649], [1.798, 0.291, 9.447], [4.859, 6.315, 0.819]], "Ti": [[8.089, 6.553, 9.6], [1.641, 4.175, 4.452]]}}, "run_times": ["a learned potential's quench at 7 K/ps in LAMMPS, 4 melts to a run, 4 runs (400 to 402 atoms): 3,044 to 3,076 s each on 4 vCPUs (AMD EPYC).", "a learned potential's quench of 6 small cells in LAMMPS (82 atoms): 365 s on 4 vCPUs (AMD EPYC).", "r²SCAN relaxation, 6 runs (77 to 82 atoms): 50 to 161 s each on 16 vCPUs (Intel Xeon).", "r²SCAN single point, 6 runs (77 to 82 atoms): 8 to 12 s each on 16 vCPUs (Intel Xeon).", "HSE06 single point, 6 runs (77 to 82 atoms): 19 to 36 s each on 16 vCPUs (AMD EPYC, Intel Xeon)."]}